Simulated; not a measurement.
{"what": "One Ar atom of 35 eV hits Si(100)-(2×1), with one Cl on each dimer atom, along the normal, as an ion from a plasma would", "aimed_at": "a point 0.1 Å from the middle of the widest gap between the top atoms", "series": "Other records change one of the energy, the projectile, the angle, the aim and the surface.", "method": "Born–Oppenheimer dynamics on r²SCAN forces from plane-wave PAW DFT in VASP, at a cutoff of 400 eV, with the PAW files Si_GW, H_GW, Cl_h and Ar_GW, the Γ point, Gaussian smearing of 0.08 eV and no dipole correction. Our script moved the atoms by velocity Verlet, with a varying time step. The slab was relaxed in r²SCAN, to forces of 0.03 eV/Å, and starts at rest, with no thermal or zero-point motion. The Ar arrives as a neutral atom with 35 eV far from the surface, and stands for an ion that has been neutralised on its way in. The atoms at the slab's back are on weak springs, with friction and a mass of at least 16 daltons, so that they take up the shock as a deep solid would. Atoms over 6.1 Å to the side of the first contact have a weaker friction, which takes up what would have spread sideways, unless the projectile has touched them or they're off their sites. Spin-polarised states are tried as atoms come loose. They're also tried every 70 steps while a bond is broken. If a trial's state is lower, and the atom or group that gains the moment is loose, that gets the difference back as motion, having been pulled back by too high a state. Otherwise the difference is lost. Whatever comes clear of the slab is taken out of the cell, and its energy is corrected for the rest of its way by calculating it and the slab apart. The run ends 60 fs after the last atom had 1 eV or was on its way out, or at a limit of time or steps. It goes on for up to 510 fs after the hardest collision while a halogen, or a projectile heavier than He, is driven in and most of the energy is potential, since it may then rebound. If a bond has changed, an atom other than H is over 2 Å from its place, or the slab has gained or lost an atom, it's then relaxed with its back held, which is a sudden quench.", "surface": "The slab was cut from the bulk crystal, with 7 atomic layers and an H-capped back. The lowest 2 layers and their H are held. For this impact it was repeated sideways, to 2 times the area and thickened by 2.7 Å of its crystal. The cell is Si₁₄₄Cl₁₆H₃₂, over 236 Å², and 13.6 Å thick. Here only 64 atoms count as its back, and the rest are free.", "known_errors": "This is one trajectory, and no yield or mean. The first collision changes smoothly with the aim and the energy, but what leaves and what damage stays can change wholly with a shift of a few tenths of an Å, as a real surface's vibrations would bring. The surface is undamaged, where one under a plasma is soon disordered. The electrons stay in their ground state, so an ion's neutralisation energy and any heating of the electrons are left out. Along the part of its path that lies no more than 1 Å outside the slab, Lindhard and Scharff's formula puts the projectile's loss to them at 2.0 eV (6% of its energy), which is only a rough guide for so slow an atom. The usual cells' sizes and frictions were tested with the learned potential NEP89 and a ZBL repulsion, on 780 impacts of Ar at 25 to 75 eV on 13 surfaces, against cells of about 800 to 1,500 atoms, which for the amorphous ones were wider but no deeper. The projectile's fate was the same in 97%, and the energy that it kept differed by a mean 0.4% of the impact's. Where either cell lost an atom off its top, both lost as many in about 70%. The counts of broken bonds differed by 28% of their mean. This sort of impact hasn't been checked against measurements.", "depths": "Depths count down from the host's top, which is the highest atom of its own elements in the slab at rest, outside any loose molecule, and are negative above that. Bonds are judged by distance.", "first_atoms_near_the_line_of_flight_in_r²SCAN": [{"atom": "Si", "depth_Å": 1.21, "off_the_line_by_Å": 1.9, "bonded_to": "4 Si", "its_shortest_bond_Å": 2.35}, {"atom": "Si", "depth_Å": 2.45, "off_the_line_by_Å": 0.15, "bonded_to": "4 Si", "its_shortest_bond_Å": 2.37}, {"atom": "Si", "depth_Å": 3.84, "off_the_line_by_Å": 1.83, "bonded_to": "4 Si", "its_shortest_bond_Å": 2.37}, {"atom": "Si", "depth_Å": 6.65, "off_the_line_by_Å": 1.8, "bonded_to": "4 Si", "its_shortest_bond_Å": 2.34}], "the_hardest_collision": {"about": "The step with the greatest force on the projectile, before anything had left. Its potential energy counts from the slab at rest and the projectile far away, and is a single point in each method on r²SCAN's structures. ", "fs": 48.6, "depth_Å": 1.2, "nearest_atom": "Si", "distance_Å": 1.49, "r²SCAN_force_eV_per_Å": 44.0, "the_projectile's_kinetic_energy_eV": 9.47, "potential_energy_eV": {"r²SCAN": 18.23, "r²SCAN+rVV10": 18.04, "PBEsol": 17.28, "RPBE": 18.8}, "the_methods'_spread": "1.52 eV, which is 4% of the impact's energy"}, "starting_structure": {"about": "36 atoms at and beneath the first contact, relaxed in r²SCAN. All places are in Cartesian Å, with x and y from the aim, and z from the host's top. The line of flight crosses x = y = 0 at z = 0.00.", "cell": [[10.872, 10.872, 0.0], [-10.872, 10.872, 0.0], [0.0, 0.0, 27.6]], "r²SCAN_gap_on_these_k-points_eV": 1.22, "atoms": ["Cl -0.16 2.75 1.94", "Cl -2.88 0.03 1.94", "Cl 2.58 0.01 1.93", "Cl -0.14 -2.71 1.93", "Si -0.65 3.24 0.00", "Si -3.37 0.52 0.00", "Si 4.79 -2.20 0.00", "Si 2.07 -4.91 0.00", "Si 3.08 -0.49 0.00", "Si 0.36 -3.20 0.00", "Si -2.36 4.95 0.00", "Si -5.08 2.23 0.00", "Si -1.57 1.44 -1.21", "Si 1.15 4.16 -1.21", "Si -4.29 -1.28 -1.21", "Si 3.87 -3.99 -1.21", "Si 1.28 -1.41 -1.21", "Si 4.00 1.31 -1.21", "Si -1.44 -4.13 -1.21", "Si -4.16 4.03 -1.21", "Si -0.15 0.02 -2.45", "Si 2.57 2.74 -2.45", "Si -2.87 -2.70 -2.45", "Si 2.58 -2.70 -2.69", "Si -2.86 2.73 -2.69", "Si 5.29 0.01 -2.69", "Si 1.22 1.37 -3.84", "Si -1.50 -1.34 -3.84", "Si 3.94 -1.35 -4.02", "Si 1.22 -4.06 -4.02", "Si -1.50 4.09 -4.02", "Si -4.22 1.37 -4.02", "Si 2.55 0.04 -5.29", "Si -0.17 -2.68 -5.29", "Si -0.11 2.70 -5.29", "Si -2.83 -0.02 -5.29"]}, "run_times": ["r²SCAN relaxation in VASP (192 atoms): 1,309 s on 32 vCPUs (AMD EPYC).", "single points of a free atom or molecule in VASP, in several spin states (r²SCAN), 2 runs (1 atoms): 32 to 36 s each on 16 vCPUs (AMD EPYC, Intel Xeon).", "a leg of a r²SCAN trajectory in VASP, 7 runs (193 atoms): 2,605 to 8,218 s each on 32 vCPUs (AMD EPYC, Intel Xeon).", "single points in VASP (r²SCAN, r²SCAN+rVV10, PBEsol, RPBE), 2 runs (192 to 193 atoms): 635 to 680 s each on 32 vCPUs (AMD EPYC, Intel Xeon).", "single points of a free atom or molecule in VASP, in several spin states (r²SCAN, r²SCAN+rVV10, PBEsol, RPBE) (1 atoms): 54 s on 16 vCPUs (AMD EPYC).", "r²SCAN single point in VASP, with Bader's charges by critic2 (192 atoms): 836 s on 32 vCPUs (Intel Xeon)."]}